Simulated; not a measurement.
{"material": "P4₂/mnm IrO₂(100) on Fd-3m MgAl₂O₄(110)", "family": "metals on semiconductors and insulators", "design": {"substrate": "MgAl2O4", "film": "IrO2", "fit": 1}, "method": "One abrupt interface between two stoichiometric slabs in vacuum, at 0 K, with the film strained to the substrate. Indices are on the axes of each space group's standard setting. Each crystal was relaxed beforehand in r²SCAN+rVV10 in VASP. The learned potential PET-MAD ranked its faces and endings, and with D3 chose the arrangement, and but for magnetic metals and some other magnets set the film's thinning and inner displacements and each slab's far face, which DFT holds as they are. r²SCAN+rVV10 in our DFT code (PAW, 480 eV, dipole correction) relaxed up to 6 Å on each side of the interface, and the same atoms of each slab alone, for up to three pairs of endings. The values are those of the pair with the highest work of separation less the cost of its two cuts, which is the potential's less what the bare slabs gain in DFT. Band edges are those of the unstrained bulk crystals in HSE06, plus any spin–orbit shift from r²SCAN in VASP, lined up by the atoms' potentials in each slab's middle, and followed to the interface along any field there.", "check_against_measurements": {"summary": "The barriers were compared with published measurements on 249 pairs, whatever face was measured and with a pair's two barriers related by its measured gap, and were 0.45 eV off for electrons and 0.53 for holes (root mean square), with the largest misses on wide gaps. Their differences between two substrates under one metal beat predicting none, though for electrons only narrowly without the gaps of over 5 eV, but those between two metals on one substrate didn't: they were 0.44 eV off against 0.38, though 70% of those measured at 0.2 eV or more had the right sign. The works were compared with those of 62 pairs, mostly from liquid drops on ceramics or glass and then raised by 28% (the median by which the solid metals' calculated surface energies exceed their liquids' measured surface tensions), and were 0.76 J/m² too high on average, most of all on nitrides, SiC and diamond, and their differences were worse than predicting none (1.04 against 0.54 J/m²). The dipole is unchecked. Where two metals' barriers were calculated to differ by 0.65 eV or more, the measured difference was typically a third of that, so a ranking of metals is the calculation's, and may not hold in real contacts. The 25 electron barriers that were calculated at 0.6 eV or less, with 1.5 eV or more for holes, were 0.5 eV too low on average. About a fifth of the library was added after this comparison: most of its magnets, ordered alloys and semimetals, every crystal of over 24 atoms, and those with Pr, Nd or a noble gas. Eleven electron barriers with those metals, seven of them Cr's, were then 0.77 eV off, or 0.43 without Cr on BN, which was 2.2 eV too low. Three more were stopped unfinished.", "properties": {"electron barrier": {"bar": "missed, with an error in a change of substrate of 0.63 eV, against a bar of 0.40 and 1.31 for predicting no change", "least_change_taken_as_resolved": "0.65 eV"}, "hole barrier": {"bar": "missed, with an error in a change of substrate of 0.80 eV, against a bar of 0.40 and 1.71 for predicting no change", "least_change_taken_as_resolved": "0.8 eV"}}, "failed": {"a barrier's change between two metals on one substrate": "an error of 0.44 eV, against a bar of 0.40 and 0.38 for predicting no change", "work of separation": "an error in a change of 1.04 J/m², against a bar of 0.45 and 0.54 for predicting no change"}}, "known_limit": "Against measurements of liquid metals on crystals with a gap, this method's works of separation did worse than predicting no change. They are those of ideal, clean faces, and can be many times the measured ones, above all on diamond, SiC and nitrides. Our DFT code often warns that a k-mesh, which is shifted off Γ, lacks the crystal's symmetry. For 107 bulk crystals with that warning, the HSE06 gaps were within 0.1 eV of VASP's. Its effect on the slabs is untested.", "warnings": ["Nothing tests how far the two crystals would react in time, or whether this interface could be grown. Other faces, endings or oxygen contents can give very different values."], "caution": "Some of these results are doubtful; see the notes after them.", "substrate": {"formula": "MgAl2O4", "space_group": "Fd-3m", "lattice_lengths_A": [8.062, 8.062, 8.062], "face": "(110)", "cells_in_the_ending": 1, "outer_planes_before_relaxing": "AlO, O at 0.3 Å, Mg₂Al₂O₄ at 1.6 Å, Al₂O₂ at 2.9 Å (the cut goes through a plane of Al₂O₂, and leaves it partly filled, with AlO)", "on_the_relaxed_bare_face": "each element's outermost atom lies at a depth of 0.0 Å for O, 0.3 Å for Al and 1.2 Å for Mg", "hse06_gap_eV": 7.27, "r2scan_rvv10_gap_without_spin_orbit_coupling_eV": 6.22, "spin_orbit_coupling_included": false, "bare_ionisation_energy_eV": 8.0, "bare_electron_affinity_eV": 0.73}, "film": {"formula": "IrO2", "space_group": "P4_2/mnm", "lattice_lengths_A": [4.47, 4.47, 3.159], "face": "(100)", "cells_in_the_ending": 1, "outer_planes_before_relaxing": "O, Ir at 0.9 Å, O at 1.7 Å, O at 2.2 Å", "on_the_relaxed_bare_face": "each element's outermost atom lies at a depth of 0.0 Å for O and 0.9 Å for Ir", "note": "The lattice lengths are the unstrained crystal's, and the bare levels the strained film's.", "bare_work_function_eV": 6.34}, "fit": "3 cells of IrO₂(100) on 1 of MgAl₂O₄(110), with [01-1] along [1-10], in 46.0 Å² and 152 atoms; the film is strained by +4.2% and +4.1% in the plane and −5.6% along its normal", "values": {"electron_barrier_eV": 4.81, "hole_barrier_eV": 2.46, "work_of_separation_J_per_m2": 2.49, "shortest_distance_across_A": 1.86, "interface_dipole_eV": 0.8}, "standard_errors": {}, "definitions": {"electron_barrier_eV": "The substrate's conduction edge less the Fermi level.", "hole_barrier_eV": "The Fermi level less the substrate's valence edge.", "work_of_separation_J_per_m2": "The energy to part the interface into two relaxed slabs, with the film still strained.", "shortest_distance_across_A": "The shortest distance between an atom of the substrate and one of the film.", "interface_dipole_eV": "How far joining raises the film's levels against the substrate's, from where a common vacuum level puts them."}, "search": ["the learned potential PET-MAD, with D3's dispersion, relaxed 32 placings, and has a work of separation of 2.23 J/m² for this one", "MgAl₂O₄ ends, before relaxing and in one cell of its face, in AlO, O at 0.3 Å, Mg₂Al₂O₄ at 1.6 Å, Al₂O₂ at 2.9 Å (the cut goes through a plane of Al₂O₂, and leaves it partly filled, with AlO)", "IrO₂ ends, before relaxing and in one cell of its face, in O, Ir at 0.9 Å, O at 1.7 Å, O at 2.2 Å"], "other_endings": [], "bonding": "shortest distance across 1.86 Å (O–Al, the film's atom first); contacts within 1.17 times their covalent radii and 0.7 Å of both atoms' shortest: O–Al 4.4 per nm² at 1.86–2.11 Å, Ir–O 4.4 per nm² at 1.94–2.00 Å, O–Mg 4.4 per nm² at 2.07–2.42 Å", "structure": {"cell_A": [[5.7, 0.0, 0.0], [0.0, 8.062, 0.0], [0.0, 0.0, 46.08]], "symbols": "O Al O Mg Mg Al Al O O O O O O Al Al O O Mg Mg Al Al O O O O O O Al Al O O Mg Mg Al Al O O O O O O Al Al O O Mg Mg Al Al O O O O O O Al Al O O Mg Mg Al Al O O O O O O Al Al O O Mg Mg Al Al O O O O O O Al Al O O Mg Mg Al Al O O O O O Al O O Ir O O Ir O O Ir O O Ir O O Ir O O Ir O O Ir O O Ir O O Ir O O Ir O O Ir O O Ir O O Ir O O Ir O O Ir O O Ir O O Ir O O Ir O", "substrate_atoms": 98, "positions_from_the_learned_potential_A": [[3.7, 4.55, 6.6], [3.01, 3.0, 6.93], [2.93, 1.2, 6.8], [2.95, 5.98, 7.79], [5.48, 4.13, 7.85], [1.57, 0.89, 8.07], [4.17, 0.88, 8.22], [4.21, 2.74, 8.26], [4.38, 7.2, 8.11], [1.48, 2.97, 7.86], [1.4, 7.17, 8.0], [2.78, 1.15, 9.42], [0.07, 0.91, 9.13], [0.06, 6.99, 9.29], [2.87, 3.04, 9.56], [2.86, 4.9, 9.54], [0.0, 5.12, 9.52], [0.01, 1.99, 10.8], [2.85, 7.97, 10.9], [4.29, 5.06, 10.84], [1.42, 5.05, 10.82], [1.26, 6.92, 10.83], [1.56, 3.14, 10.86], [4.46, 6.94, 10.85], [4.14, 3.13, 10.91], [5.7, 5.15, 12.11], [2.85, 4.93, 12.11], [2.85, 3.02, 12.26], [5.7, 7.05, 12.26], [0.0, 0.9, 12.42], [2.85, 1.12, 12.42], [2.85, 6.05, 13.69], [5.7, 4.03, 13.69], [1.43, 1.01, 13.69], [4.28, 1.01, 13.69], [4.12, 2.91, 13.69], [4.43, 7.16, 13.69], [1.58, 2.91, 13.69], [1.27, 7.16, 13.69], [2.85, 1.12, 14.96], [5.7, 0.9, 14.96], [0.0, 7.05, 15.11], [2.85, 3.02, 15.11], [2.85, 4.93, 15.27], [5.7, 5.15, 15.27], [5.7, 2.02, 16.54], [2.85, 0.0, 16.54], [4.28, 5.04, 16.54], [1.43, 5.04, 16.54], [1.27, 6.95, 16.54], [1.58, 3.13, 16.54], [4.43, 6.95, 16.54], [4.12, 3.13, 16.54], [0.0, 5.15, 17.81], [2.85, 4.93, 17.81], [2.85, 3.02, 17.96], [0.0, 7.05, 17.96], [5.7, 0.9, 18.12], [2.85, 1.12, 18.12], [2.85, 6.05, 19.39], [0.0, 4.03, 19.39], [1.43, 1.01, 19.39], [4.28, 1.01, 19.39], [4.12, 2.91, 19.39], [4.43, 7.16, 19.39], [1.58, 2.91, 19.39], [1.27, 7.16, 19.39], [2.85, 1.12, 20.66], [0.0, 0.9, 20.66], [0.0, 7.05, 20.81], [2.85, 3.02, 20.81], [2.85, 4.93, 20.97], [0.0, 5.15, 20.97], [0.01, 2.03, 22.25], [2.84, 7.99, 22.21], [4.28, 5.05, 22.26], [1.42, 5.05, 22.26], [1.25, 6.93, 22.21], [1.58, 3.14, 22.18], [4.44, 6.93, 22.23], [4.13, 3.14, 22.18], [0.01, 5.12, 23.57], [2.85, 4.92, 23.56], [2.87, 3.0, 23.55], [5.69, 7.02, 23.75], [5.65, 0.95, 23.86], [2.83, 1.1, 23.72], [2.79, 6.18, 25.14], [0.06, 4.0, 25.22], [1.4, 1.0, 25.0], [4.18, 0.92, 24.93], [4.15, 2.86, 24.93], [4.38, 7.2, 25.01], [1.6, 2.82, 24.86], [1.31, 7.29, 24.93], [3.05, 1.22, 26.41], [2.88, 3.06, 26.27], [1.45, 4.05, 26.85], [1.62, 3.96, 39.48], [3.03, 2.96, 38.55], [2.83, 4.83, 37.74], [1.8, 2.09, 37.36], [0.22, 2.98, 36.46], [4.28, 3.84, 35.62], [1.42, 3.84, 35.18], [3.07, 2.98, 34.34], [2.83, 4.84, 33.54], [1.88, 2.15, 33.02], [0.22, 2.99, 32.22], [4.28, 3.83, 31.39], [1.43, 3.84, 30.95], [3.07, 2.97, 30.09], [2.77, 4.8, 29.29], [1.85, 2.13, 28.77], [0.23, 3.02, 27.98], [4.26, 4.0, 27.09], [3.52, 1.28, 39.48], [4.93, 0.27, 38.55], [4.73, 2.14, 37.74], [3.7, 7.46, 37.36], [2.12, 0.29, 36.46], [0.48, 1.16, 35.62], [3.32, 1.15, 35.18], [4.97, 0.3, 34.34], [4.73, 2.15, 33.54], [3.78, 7.53, 33.02], [2.13, 0.31, 32.22], [0.48, 1.16, 31.39], [3.33, 1.17, 30.94], [4.97, 0.32, 30.1], [4.69, 2.12, 29.21], [3.74, 7.57, 28.84], [2.09, 0.29, 27.92], [0.56, 1.25, 26.88], [5.42, 6.65, 39.48], [1.13, 5.64, 38.55], [0.93, 7.52, 37.74], [5.6, 4.78, 37.36], [4.02, 5.67, 36.46], [2.38, 6.53, 35.62], [5.22, 6.52, 35.18], [1.17, 5.67, 34.34], [0.93, 7.52, 33.54], [5.68, 4.84, 33.02], [4.02, 5.68, 32.22], [2.38, 6.54, 31.38], [5.23, 6.55, 30.94], [1.16, 5.68, 30.12], [0.89, 7.5, 29.23], [5.62, 4.81, 28.91], [3.97, 5.72, 28.14], [2.55, 6.56, 27.11]], "relaxed_positions_A": [[3.7, 4.55, 6.6], [3.01, 3.0, 6.93], [2.93, 1.2, 6.8], [2.95, 5.98, 7.79], [5.48, 4.13, 7.85], [1.57, 0.89, 8.07], [4.17, 0.88, 8.22], [4.21, 2.74, 8.26], [4.38, 7.2, 8.11], [1.48, 2.97, 7.86], [1.4, 7.17, 8.0], [2.78, 1.15, 9.42], [0.07, 0.91, 9.13], [0.06, 6.99, 9.29], [2.87, 3.04, 9.56], [2.86, 4.9, 9.54], [0.0, 5.12, 9.52], [0.01, 1.99, 10.8], [2.85, 7.97, 10.9], [4.29, 5.06, 10.84], [1.42, 5.05, 10.82], [1.26, 6.92, 10.83], [1.56, 3.14, 10.86], [4.46, 6.94, 10.85], [4.14, 3.13, 10.91], [5.7, 5.15, 12.11], [2.85, 4.93, 12.11], [2.85, 3.02, 12.26], [5.7, 7.05, 12.26], [0.0, 0.9, 12.42], [2.85, 1.12, 12.42], [2.85, 6.05, 13.69], [5.7, 4.03, 13.69], [1.43, 1.01, 13.69], [4.28, 1.01, 13.69], [4.12, 2.91, 13.69], [4.43, 7.16, 13.69], [1.58, 2.91, 13.69], [1.27, 7.16, 13.69], [2.85, 1.12, 14.96], [5.7, 0.9, 14.96], [0.0, 7.05, 15.11], [2.85, 3.02, 15.11], [2.85, 4.93, 15.27], [5.7, 5.15, 15.27], [5.7, 2.02, 16.54], [2.85, 0.0, 16.54], [4.28, 5.04, 16.54], [1.43, 5.04, 16.54], [1.27, 6.95, 16.54], [1.58, 3.13, 16.54], [4.43, 6.95, 16.54], [4.12, 3.13, 16.54], [0.0, 5.15, 17.81], [2.85, 4.93, 17.81], [2.85, 3.02, 17.96], [0.0, 7.05, 17.96], [5.7, 0.9, 18.12], [2.85, 1.12, 18.12], [2.85, 6.05, 19.39], [0.0, 4.03, 19.39], [1.43, 1.01, 19.39], [4.28, 1.01, 19.39], [4.12, 2.91, 19.39], [4.43, 7.16, 19.39], [1.58, 2.91, 19.39], [1.27, 7.16, 19.39], [2.85, 1.12, 20.66], [0.0, 0.9, 20.66], [0.0, 7.05, 20.81], [2.85, 3.02, 20.81], [2.85, 4.93, 20.97], [0.0, 5.15, 20.97], [0.0, 2.02, 22.24], [2.84, 8.0, 22.2], [4.28, 5.05, 22.26], [1.42, 5.05, 22.25], [1.25, 6.93, 22.23], [1.58, 3.14, 22.2], [4.44, 6.93, 22.25], [4.13, 3.14, 22.2], [0.01, 5.11, 23.58], [2.85, 4.92, 23.57], [2.87, 3.0, 23.55], [5.69, 7.01, 23.75], [5.65, 0.95, 23.87], [2.84, 1.09, 23.74], [2.78, 6.17, 25.15], [0.06, 4.0, 25.2], [1.4, 0.99, 25.0], [4.19, 0.91, 24.95], [4.16, 2.85, 24.94], [4.38, 7.19, 25.06], [1.61, 2.82, 24.89], [1.31, 7.29, 24.96], [3.07, 1.23, 26.44], [2.9, 3.05, 26.28], [1.47, 4.05, 26.86], [1.63, 4.0, 39.46], [3.05, 2.99, 38.52], [2.84, 4.86, 37.72], [1.82, 2.12, 37.34], [0.23, 3.01, 36.43], [4.3, 3.88, 35.59], [1.44, 3.87, 35.15], [3.08, 3.02, 34.31], [2.85, 4.87, 33.52], [1.9, 2.19, 32.99], [0.24, 3.03, 32.2], [4.29, 3.87, 31.37], [1.45, 3.88, 30.91], [3.08, 3.0, 30.08], [2.81, 4.85, 29.28], [1.86, 2.15, 28.77], [0.24, 3.05, 27.98], [4.27, 4.0, 27.11], [3.53, 1.31, 39.46], [4.95, 0.3, 38.52], [4.74, 2.18, 37.72], [3.72, 7.5, 37.34], [2.13, 0.33, 36.43], [0.5, 1.19, 35.59], [3.34, 1.18, 35.15], [4.98, 0.33, 34.31], [4.75, 2.18, 33.52], [3.8, 7.56, 32.99], [2.14, 0.34, 32.2], [0.5, 1.19, 31.38], [3.34, 1.2, 30.91], [4.98, 0.35, 30.09], [4.7, 2.15, 29.21], [3.77, 7.6, 28.82], [2.11, 0.32, 27.94], [0.55, 1.26, 26.91], [5.43, 6.68, 39.46], [1.15, 5.68, 38.52], [0.94, 7.55, 37.72], [5.62, 4.81, 37.34], [4.03, 5.7, 36.43], [2.4, 6.56, 35.59], [5.24, 6.56, 35.15], [1.18, 5.7, 34.31], [0.95, 7.56, 33.52], [5.7, 4.87, 32.99], [4.04, 5.71, 32.2], [2.39, 6.57, 31.38], [5.24, 6.58, 30.92], [1.17, 5.72, 30.1], [0.91, 7.54, 29.25], [5.64, 4.86, 28.86], [3.99, 5.76, 28.09], [2.5, 6.58, 27.16]], "largest_force_eV_per_A": 0.071}, "notes_on_the_results": {"warnings": ["MgAl₂O₄'s bare levels, and so the dipole, are those of its partly filled plane, and may be far from a real surface's. So may the line-up, where the crystals hardly bond.", "The joined cell has rearranged, moving an atom of O in MgAl₂O₄ by 1.6 Å, and another search could end elsewhere."]}, "run_times": ["structure search with the learned potential PET-MAD and D3 (152 atoms): 528 s on 16 vCPUs (AMD EPYC).", "r²SCAN+rVV10 potentials and edges of a bulk crystal in our DFT code (14 atoms): 4 s on 16 vCPUs (AMD EPYC).", "HSE06 band edges of a bulk crystal in our DFT code (14 atoms): 11 s on 16 vCPUs (Intel Xeon).", "r²SCAN+rVV10 relaxation of a slab in our DFT code, 3 runs (54 to 152 atoms): 63 to 430 s each on 16 vCPUs (AMD EPYC).", "r²SCAN+rVV10 single point of a slab in our DFT code, 3 runs (54 to 152 atoms): 54 to 175 s each on 16 vCPUs (AMD EPYC)."]}